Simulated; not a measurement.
{"formula": "K3CmSi2O7", "space_group": "P6_3/mmc", "property": "magnetic ground state among collinear orders", "method": {"name": "r²SCAN", "program": "dft", "known_error": "On compounds of Ce, Yb and the actinides in our tests, it told rightly whether a magnet has a net moment or is an antiferromagnet in 29 of 41, and gave moments to 30 of 43 that have no magnetic order."}, "notes": ["The moments are spins alone, and a site's is that within a sphere whose radius is about 0.4 of its atom's shortest bond.", "The values with spin–orbit coupling rest on a further run, with no atom moved and the spins started along c. All the others leave it out.", "Nearly all the compounds of Cm from which the hull is built are copies of like elements' compounds, so a missing competing phase is likelier than usual.", "The gap in r²SCAN is typically 20 to 30% too narrow, by our tests.", "With spin–orbit coupling a gap in r²SCAN is usually too narrow, so it needn't be nearer the real one than the gap without."], "caution": "Some of these results are doubtful; see the notes after them.", "values": {"magnetic_order": "ferromagnetic", "kind_of_order_is_decided_in_this_method": false, "net_moment_μB_per_formula_unit": 7.0, "magnetisation_T": 0.38, "site_moments_μB": {"Cm": 6.4}, "with_spin_orbit": {"sizes_of_spin_moments_μB": {"Cm": 6.22}, "net_spin_moment_μB_per_formula_unit": 6.83}, "without_it_on_the_same_k_points": {"sizes_of_spin_moments_μB": {"Cm": 6.4}, "net_spin_moment_μB_per_formula_unit": 7.0}, "list_of_orders": [{"order": "spins opposed in 2/3 of the Cm–Cm pairs at 5.87 Å and half at 7.17 Å", "energy_meV_per_magnetic_atom": -0.6}, {"order": "spins opposed in 2/3 of the Cm–Cm pairs at 5.87 Å and none at 7.17 Å", "energy_meV_per_magnetic_atom": -0.4}, {"order": "spins opposed in 2/3 of the Cm–Cm pairs at 5.87 Å and all at 7.17 Å", "energy_meV_per_magnetic_atom": -0.4}, {"order": "spins opposed in none of the Cm–Cm pairs at 5.87 Å and all at 7.17 Å", "energy_meV_per_magnetic_atom": 0.0}, {"order": "parallel spins", "energy_meV_per_magnetic_atom": 0}]}, "structure": {"cell": {"a": 5.867, "c": 14.349}, "sites": [["K", "2b", 0, 0, 0.25], ["K", "4f", "1/3", "2/3", 0.5863], ["Cm", "2a", 0, 0, 0], ["Si", "4f", "1/3", "2/3", 0.1353], ["O", "2c", "1/3", "2/3", 0.25], ["O", "12k", 0.1819, 0.3638, 0.0993]], "relaxed_in": "r²SCAN", "starting_structure": "a guess, made by putting other elements into another crystal's structure, with its cell estimated from like compounds, by learned potentials and a fit to DFT's volumes"}, "ground_state": {"method": "r²SCAN", "program": "dft", "energy_above_hull_meV_per_atom": 9}, "notes_on_the_results": {"notes": ["By their coarse meshes of k-points, the list's energies can be several meV off.", "The lowest orders that were compared lie within 1 meV per magnetic atom of each other, so in this method the crystal would order only below about 10 K, if at all, unless other pairs of spins couple more strongly.", "The crystal lies 9 meV per atom above another structure of this formula, one built by analogy with a form of K₃GdSi₂O₇, in space group P6_3/mcm.", "The magnetic order is undecided, since the lowest states are too close to rank with confidence. One of them has opposed spins and no net moment, and the values are for another.", "No state is clearly lower than this one, of those found from six collinear starts. The list's distances and energies, per Cm, are from rougher runs with fewer k-points, on the structure relaxed from parallel spins. With the full k-points, and relaxed only where that promised a gain, the best other state (spins opposed in 2/3 of the pairs at 5.87 Å and none at 7.17 Å) lies 0.3 meV per Cm lower. That is so slight that parallel spins are shown by convention. The gap depends on the order: in r²SCAN and on the same k-points, another state, with opposed spins and no net moment, has a gap that is 0.05 eV wider. The list leaves out further states, from 0.0 up."]}}